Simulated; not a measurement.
{"film": "amorphous InGaZnO₄ of low density (4.75 g/cm³)", "defect": "an added H₂ molecule", "series": "H₂ molecules in amorphous InGaZnO₄ of low density (4.75 g/cm³), from site to site", "method": "Plane-wave PAW DFT in our DFT code, at the one k-point (¼, ¼, ¼) and at the film's own fixed lattice. r²SCAN found the structures, with the middle of a smooth cutoff at 330 eV in the searches and then at 540 eV. HSE06, DD-PBE0 and HISS are single points at those structures, at 510 eV. DD-PBE0 has 1/ε∞ = 0.337 of exact exchange, by the film's calculated ε∞, and HISS is a double range-separated hybrid. An even number of electrons was relaxed without spin, and then tested for a lower magnetic state in r²SCAN, but in the hybrids only at saddles with a narrow gap. \"HSE06, relaxed\" is no single point, but has each structure converged again in HSE06. At each charge DFT relaxed starting structures about the site, and for a full shell that stayed there a learned potential proposed more. The lowest form at the site was taken, which needn't be the lowest in the cell. Where hops were searched, it then settled, step by step, into any lower minimum that it reaches with its electrons kept, either over less than 0.2 eV or, if that minimum is no hop away, by a way no higher than its lowest hop. Values are for the settled form unless they say otherwise. Only intact H₂ was searched, and a split pair may lie lower. Its turning is treated as a harmonic vibration, which is crude in a wide void. A hop moves an O or H by over 1.5 Å to another site, or changes what an H is bonded to. It keeps any trapped electrons at every minimum and saddle on its way, and in r²SCAN has a barrier back of at least 0.15 eV. Its barrier is r²SCAN's highest saddle over the start, with no zero-point energy or correction for images. Where it has several, those within 0.1 eV of that one were tested too, and some lower ones, as where its prefactor is large. Its rate adds the waiting time over any of them that lengthens the wait by a quarter or more in some method. An untested one may still be the slowest. A rate is along that one way, and counts no time in any minimum but the start. A hop's end may fall further. A single hop may be undone, so these aren't the activation energies of diffusion. Climbing-image nudged elastic bands (NEBs) ran towards the likeliest neighbouring minima. A saddle was sought at each hump, and any that converged was relaxed down both sides, until saddles, or NEBs with no hump, joined the two ends, or a few rounds had run. The lowest hops found are given, with each sort of end in turn. Rates are from harmonic transition-state theory with quantum modes and no thermal expansion, times Skodje and Truhlar's tunnelling factor for a parabolic barrier. A prefactor is one saddle's rate divided by exp(−barrier/kT), so it includes the zero-point energy, which the barrier leaves out. Every method's rate has r²SCAN's prefactor, in which any other mode within 15 cm⁻¹ of zero counts as 15. The modes are the whole cell's, at the lower cutoff. Structures and charges are r²SCAN's. In, Ga and Zn count as bonded to O within 2.65, 2.35 and 2.5 Å, and to H within 2.45, 2.2 and 2.25. A bond to O is broken or made if it passes that by 0.15 Å on both sides. Coordinates are in Å from the O, the vacant site, the H or the middle of two H.", "film's_making": "The film is modelled by 8 cubic, periodic and stoichiometric cells of 168 atoms, with no surface and no hydrogen of their own. A learned potential cooled each from a melt, at 10 K/ps from 1,900 to 700 K, in a swollen box that it then released, which left it less dense, with wider voids. r²SCAN relaxed the cells to zero pressure, though a cube keeps a shear stress of about 1 GPa, and aged them: it put a vacancy (neutral, and +2) or a proton at each O, or a hydride beside each metal atom, relaxed, undid that and relaxed again, and kept any form that was over 0.04 eV lower with no O–O or metal–metal bond. A wider search can still find lower ones. A sputtered or ALD film isn't made so, and its structure may differ.", "known_errors": "At 34 sites r²SCAN's search was repeated with twice the effort and another seed. Of their 50 lowest barriers, 37 stayed within 0.05 eV. The rest moved by a median of 24%, and three several-fold, mostly as the defect began in another form. At the full cutoff and with opposite finite differences, 12 hops' r²SCAN prefactors moved by 0.08 of a decade (root mean square; 20%), but the harmonic approximation itself wasn't tested. Converged again in cells eight times as large, in r²SCAN at the lower cutoff, 61 barriers moved by 0.10 eV (root mean square; 12% of their mean), and most where the defect rearranges the film widely. Nine more had saddles whose filled level lay over r²SCAN's conduction edge or within 0.3 eV of it, and at least four of those ionised. Even with their electrons kept at the defect, the nine fell by 25% on average (17% in HSE06 at those structures), and two by over 75%. At the same structures, 31 r²SCAN barriers differed in VASP by 0.05 eV (root mean square; 6%). Against the RPA at the same structures, 36 barriers of defects with H were on average 12% lower in r²SCAN, and 7 to 8% in HSE06 and DD-PBE0, while HISS's scattered by 12%. For 24 of bare vacancies, the root mean square difference was 5% in HSE06 and DD-PBE0, 10% in r²SCAN and 14% in HISS.", "lab_check": "We found no measured barrier or rate that is known to be this defect's, so these values are unchecked. Models of films' anneals and transistors' drift that were built on like calculations have missed their tests against measurements.", "cell": {"atoms": "In24 Ga24 Zn24 O96", "side_Å": 13.74, "film's_density_g/cm³": 4.75}, "site": "cell 7, site 146, an O that was chosen beside its cell's widest void", "charges": [{"charge": "0", "start": {"hydrogen_is": "H₂", "hydrogen": [{"nearest_O_Å": 2.889, "other_H_Å": 0.751, "Bader_charge_e": 0.0}, {"nearest_O_Å": 2.838, "other_H_Å": 0.751, "Bader_charge_e": 0.03}]}, "search": "231 relaxations at neighbouring places, 157 NEBs and 151 saddles", "hops": [{"hop": "from H₂ to one H on metal and a hydroxyl", "saddles_on_the_way": 1, "H_moves_Å": [0.76, 1.89], "film's_change": {"furthest_move": "Zn by 0.61 Å", "move_over_0.5_Å": "1 Zn", "bonds_broken": "1 Zn–O"}, "saddle": {"its_unstable_mode_moves_most": "H", "hydrogen": [{"nearest_O_Å": 2.32, "its_metals": "Zn at 1.73 Å (3 O)", "other_H_Å": 0.921, "Bader_charge_e": -0.3}, {"nearest_O_Å": 1.405, "next_O_Å": 2.77, "between_those_O_Å": 2.8, "nearest_O's_metals": "Zn at 1.98 Å (4 O), In at 2.15 Å (5 O), In at 2.22 Å (5 O)", "its_metals": "Zn at 1.84 Å (3 O)", "other_H_Å": 0.921, "Bader_charge_e": 0.33}], "atoms_within_3.5_Å_of_the_moving_H_xyz": "H 0.00 0.00 0.00; H -0.48 0.48 0.62; O 0.90 -0.71 -0.81; Zn 1.02 0.42 1.47; O 2.39 1.35 0.37; O 1.32 -1.41 2.01; Zn -0.07 -1.80 -2.14; In 2.35 0.80 -1.57; In 1.72 -2.42 0.19", "imaginary_wavenumber_cm⁻¹": 716}, "end": {"hydrogen_is": "one H on metal and a hydroxyl", "hydrogen": [{"nearest_O_Å": 2.69, "its_metals": "Zn at 1.55 Å (3 O)", "other_H_Å": 1.72, "Bader_charge_e": -0.39}, {"nearest_O_Å": 0.988, "next_O_Å": 2.7, "between_those_O_Å": 2.8, "nearest_O's_metals": "Zn at 2.01 Å (4 O), In at 2.20 Å (5 O), In at 2.34 Å (5 O)", "other_H_Å": 1.72, "Bader_charge_e": 0.58}]}, "end_over_the_start_eV": {"r²SCAN": 0.02, "HSE06": -0.01, "DD-PBE0": -0.02, "HISS": -0.06, "HSE06, relaxed": -0.01}, "barrier_eV": {"r²SCAN": 0.48, "HSE06": 0.5, "DD-PBE0": 0.51, "HISS": 0.5, "HSE06, relaxed": 0.5}, "barrier's_range_across_methods": {"eV": 0.03, "percent_of_their_mean": 5}, "zero-point_change_eV": 0.05, "rates": {"100 °C": {"prefactor_THz": 0.11, "log10_of_the_rate_per_second": {"r²SCAN": 4.5, "HSE06": 4.3, "DD-PBE0": 4.1, "HISS": 4.2, "HSE06, relaxed": 4.2}, "range_in_decades": 0.4, "H's_rate_over_D's": 1.9}, "250 °C": {"prefactor_THz": 0.082, "log10_of_the_rate_per_second": {"r²SCAN": 6.3, "HSE06": 6.1, "DD-PBE0": 6.0, "HISS": 6.1, "HSE06, relaxed": 6.1}, "range_in_decades": 0.3, "H's_rate_over_D's": 1.9}, "400 °C": {"prefactor_THz": 0.066, "log10_of_the_rate_per_second": {"r²SCAN": 7.2, "HSE06": 7.1, "DD-PBE0": 7.0, "HISS": 7.1, "HSE06, relaxed": 7.0}, "range_in_decades": 0.2, "H's_rate_over_D's": 1.9}}}, {"hop": "from H₂ to one H on metal and a hydroxyl", "saddles_on_the_way": 2, "H_moves_Å": [6.72, 6.72], "film's_change": {"furthest_move": "Zn by 0.74 Å", "move_over_0.5_Å": "1 Zn"}, "saddle": {"its_unstable_mode_moves_most": "H", "hydrogen": [{"nearest_O_Å": 1.264, "next_O_Å": 2.56, "between_those_O_Å": 2.94, "nearest_O's_metals": "Zn at 2.08 Å (4 O), In at 2.08 Å (5 O), In at 2.15 Å (5 O)", "other_H_Å": 0.985, "Bader_charge_e": 0.4}, {"nearest_O_Å": 2.231, "its_metals": "Zn at 1.72 Å (3 O)", "other_H_Å": 0.985, "Bader_charge_e": -0.38}], "atoms_within_3.5_Å_of_the_moving_H_xyz": "H 0.00 0.00 0.00; H 0.92 -0.36 -0.01; O -1.05 0.65 0.25; Zn 0.67 -1.45 1.29; In 0.02 2.37 0.71; Zn -1.86 -0.76 1.55; O -1.03 -2.26 0.65; O -0.35 -0.61 2.80; O 1.90 1.89 1.78; In -2.77 1.51 -0.73; O 1.27 3.13 -0.79", "imaginary_wavenumber_cm⁻¹": 786}, "end": {"hydrogen_is": "one H on metal and a hydroxyl", "hydrogen": [{"nearest_O_Å": 0.971, "next_O_Å": 2.25, "between_those_O_Å": 2.78, "nearest_O's_metals": "In at 2.14 Å (5 O), In at 2.16 Å (5 O), Zn at 2.20 Å (4 O)", "other_H_Å": 2.096, "Bader_charge_e": 0.6}, {"nearest_O_Å": 2.494, "its_metals": "Zn at 1.62 Å (3 O), In at 2.31 Å (5 O)", "other_H_Å": 2.096, "Bader_charge_e": -0.45}]}, "end_over_the_start_eV": {"r²SCAN": 0.27, "HSE06": 0.25, "DD-PBE0": 0.25, "HISS": 0.28, "HSE06, relaxed": 0.25}, "barrier_eV": {"r²SCAN": 0.54, "HSE06": 0.55, "DD-PBE0": 0.55, "HISS": 0.6, "HSE06, relaxed": 0.55}, "barrier's_range_across_methods": {"eV": 0.06, "percent_of_their_mean": 11}, "zero-point_change_eV": 0.02, "rates": {"100 °C": {"prefactor_THz": 0.49, "log10_of_the_rate_per_second": {"r²SCAN": 4.5, "HSE06": 4.3, "DD-PBE0": 4.2, "HISS": 3.6, "HSE06, relaxed": 4.2}, "range_in_decades": 0.8, "H's_rate_over_D's": 2.3}, "250 °C": {"prefactor_THz": 0.28, "log10_of_the_rate_per_second": {"r²SCAN": 6.3, "HSE06": 6.2, "DD-PBE0": 6.1, "HISS": 5.7, "HSE06, relaxed": 6.1}, "range_in_decades": 0.6, "H's_rate_over_D's": 2.2}, "400 °C": {"prefactor_THz": 0.19, "log10_of_the_rate_per_second": {"r²SCAN": 7.3, "HSE06": 7.2, "DD-PBE0": 7.1, "HISS": 6.8, "HSE06, relaxed": 7.2}, "range_in_decades": 0.5, "H's_rate_over_D's": 2.0}}}, {"hop": "H₂ moves to another place", "saddles_on_the_way": 4, "at_the_highest": "a rearrangement on the way", "H_moves_Å": [5.58, 5.29], "film's_change": {"furthest_move": "Zn by 1.26 Å", "move_over_0.5_Å": "1 Zn, 3 O and 1 Ga", "bonds_broken": "1 In–O, 1 Ga–O and 1 Zn–O", "bonds_made": "1 Ga–O and 2 Zn–O"}, "saddle": {"its_unstable_mode_moves_most": "O", "hydrogen": [{"nearest_O_Å": 2.488, "other_H_Å": 0.749, "Bader_charge_e": 0.06}, {"nearest_O_Å": 3.051, "other_H_Å": 0.749, "Bader_charge_e": -0.06}], "moving_O's_metals": "Ga at 1.73 Å (4 O), Zn at 1.85 Å (4 O)", "atoms_within_3.5_Å_of_the_moving_O_xyz": "O 0.00 0.00 0.00; Ga -0.24 -1.65 0.47; Zn -0.37 1.42 1.13; H 0.57 1.14 -2.14; O 0.07 2.96 0.04; O 1.32 -2.72 0.56; O -0.95 -2.83 -0.82; O 0.88 1.50 2.66; O -2.25 1.03 2.01; O -1.34 -2.26 1.81; H 0.67 1.50 -2.79; O -2.52 1.87 -1.01; Zn 2.53 1.00 2.06; O -1.48 -0.65 -3.04; O 3.32 -0.24 0.92; Ga -3.25 1.08 0.44", "imaginary_wavenumber_cm⁻¹": 48}, "end": {"hydrogen_is": "H₂", "hydrogen": [{"nearest_O_Å": 2.759, "other_H_Å": 0.745, "Bader_charge_e": 0.02}, {"nearest_O_Å": 3.16, "other_H_Å": 0.745, "Bader_charge_e": -0.02}]}, "end_over_the_start_eV": {"r²SCAN": 0.24, "HSE06": 0.24, "DD-PBE0": 0.29, "HISS": 0.33}, "barrier_eV": {"r²SCAN": 0.58, "HSE06": 0.62, "DD-PBE0": 0.68, "HISS": 0.7}, "barrier's_range_across_methods": {"eV": 0.12, "percent_of_their_mean": 18}, "zero-point_change_eV": -0.03, "rates": {"100 °C": {"prefactor_THz": 14.0, "log10_of_the_rate_per_second": {"r²SCAN": 5.3, "HSE06": 4.7, "DD-PBE0": 4.0, "HISS": 3.7}, "range_in_decades": 1.6, "H's_rate_over_D's": 1.0}, "250 °C": {"prefactor_THz": 13.0, "log10_of_the_rate_per_second": {"r²SCAN": 7.5, "HSE06": 7.1, "DD-PBE0": 6.6, "HISS": 6.4}, "range_in_decades": 1.1, "H's_rate_over_D's": 1.0}, "400 °C": {"prefactor_THz": 13.0, "log10_of_the_rate_per_second": {"r²SCAN": 8.8, "HSE06": 8.4, "DD-PBE0": 8.0, "HISS": 7.9}, "range_in_decades": 0.9, "H's_rate_over_D's": 1.0}}, "notes": ["At the saddle, relaxing in HSE06 led to another structure, with a move of 0.5 Å, so that has no value.", "At the end, relaxing in HSE06 led to another structure, with a move of 0.6 Å, so that has no value."]}], "notes": ["It also shifts to and from a neighbouring place, over less than 0.2 eV and with too low a barrier back to count as a hop."]}], "note_on_the_runs": "A run of rough relaxations has up to four, with the time of all and the steps of the longest.", "run_times": ["rough r²SCAN relaxations of a search, in our DFT code, 45 runs (170 atoms): 103 to 989 s each on 8 vCPUs (AMD EPYC, Intel Xeon).", "rough r²SCAN bands, with their saddles and descents, in our DFT code, 134 runs (170 atoms): 80 to 3,354 s each on 8 vCPUs (AMD EPYC, Intel Xeon).", "rough r²SCAN relaxations of a search, in our DFT code, 18 runs (170 atoms): 234 to 2,587 s each on 4 vCPUs (AMD EPYC, Intel Xeon).", "rough r²SCAN bands, with their saddles and descents, in our DFT code, 23 runs (170 atoms): 503 to 10,152 s each on 4 vCPUs (AMD EPYC, Intel Xeon).", "r²SCAN saddle search and single point, in our DFT code, 3 runs (170 atoms): 448 to 543 s each on 8 vCPUs (AMD EPYC 9755).", "single points in HSE06, DD-PBE0, HISS, with the search for lower states, in our DFT code, 5 runs (170 atoms): 40 to 59 s each on one H100.", "HSE06 saddle search and single point, in our DFT code, 3 runs (170 atoms): 44 to 47 s each on one H100.", "r²SCAN relaxation and single point, in our DFT code, 3 runs (170 atoms): 902 to 1,033 s each on 8 vCPUs (Intel Xeon).", "single points in HSE06, DD-PBE0, HISS, with the search for lower states, in our DFT code (170 atoms): 1,601 s on 16 vCPUs (AMD EPYC 9755).", "HSE06 relaxation and single point, in our DFT code, 2 runs (170 atoms): 1,058 to 1,166 s each on 16 vCPUs (AMD EPYC 9755).", "the whole cell's rough r²SCAN force constants, by finite differences, in our DFT code, 4 runs (170 atoms): 202 to 241 s each on one H100.", "HSE06 relaxation and single point, in our DFT code (170 atoms): 31 s on one H100."]}